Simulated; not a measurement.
{"material": "Pmn2₁ WTe₂(001) on I-42d CuGaTe₂(103)", "family": "metals on semiconductors and insulators", "design": {"substrate": "CuGaTe2", "film": "WTe2", "fit": 1}, "method": "One abrupt interface between two stoichiometric slabs in vacuum, at 0 K, with the film strained to the substrate. Indices are on the axes of each space group's standard setting. Each crystal was relaxed beforehand in r²SCAN+rVV10 in VASP. The learned potential PET-MAD ranked its faces and endings, and with D3 chose the arrangement, and but for magnetic metals and some other magnets set the film's thinning and inner displacements and each slab's far face, which DFT holds as they are. r²SCAN+rVV10 in our DFT code (PAW, 480 eV, dipole correction) relaxed up to 6 Å on each side of the interface, and the same atoms of each slab alone, for up to three pairs of endings. The values are those of the pair with the highest work of separation less the cost of its two cuts, which is the potential's less what the bare slabs gain in DFT. Band edges are those of the unstrained bulk crystals in HSE06, plus any spin–orbit shift from r²SCAN in VASP, lined up by the atoms' potentials in each slab's middle, and followed to the interface along any field there.", "check_against_measurements": {"summary": "The barriers were compared with published measurements on 249 pairs, whatever face was measured and with a pair's two barriers related by its measured gap, and were 0.45 eV off for electrons and 0.53 for holes (root mean square), with the largest misses on wide gaps. Their differences between two substrates under one metal beat predicting none, though for electrons only narrowly without the gaps of over 5 eV, but those between two metals on one substrate didn't: they were 0.44 eV off against 0.38, though 70% of those measured at 0.2 eV or more had the right sign. The works were compared with those of 62 pairs, mostly from liquid drops on ceramics or glass and then raised by 28% (the median by which the solid metals' calculated surface energies exceed their liquids' measured surface tensions), and were 0.76 J/m² too high on average, most of all on nitrides, SiC and diamond, and their differences were worse than predicting none (1.04 against 0.54 J/m²). The dipole is unchecked. Where two metals' barriers were calculated to differ by 0.65 eV or more, the measured difference was typically a third of that, so a ranking of metals is the calculation's, and may not hold in real contacts. The 25 electron barriers that were calculated at 0.6 eV or less, with 1.5 eV or more for holes, were 0.5 eV too low on average. About a fifth of the library was added after this comparison: most of its magnets, ordered alloys and semimetals, every crystal of over 24 atoms, and those with Pr, Nd or a noble gas. Eleven electron barriers with those metals, seven of them Cr's, were then 0.77 eV off, or 0.43 without Cr on BN, which was 2.2 eV too low. Three more were stopped unfinished.", "properties": {"electron barrier": {"bar": "missed, with an error in a change of substrate of 0.63 eV, against a bar of 0.40 and 1.31 for predicting no change", "least_change_taken_as_resolved": "0.65 eV"}, "hole barrier": {"bar": "missed, with an error in a change of substrate of 0.80 eV, against a bar of 0.40 and 1.71 for predicting no change", "least_change_taken_as_resolved": "0.8 eV"}}, "failed": {"a barrier's change between two metals on one substrate": "an error of 0.44 eV, against a bar of 0.40 and 0.38 for predicting no change", "work of separation": "an error in a change of 1.04 J/m², against a bar of 0.45 and 0.54 for predicting no change"}}, "known_limit": "Against measurements of liquid metals on crystals with a gap, this method's works of separation did worse than predicting no change. They are those of ideal, clean faces, and can be many times the measured ones, above all on diamond, SiC and nitrides. Our DFT code often warns that a k-mesh, which is shifted off Γ, lacks the crystal's symmetry. For 107 bulk crystals with that warning, the HSE06 gaps were within 0.1 eV of VASP's. Its effect on the slabs is untested.", "warnings": ["Nothing tests how far the two crystals would react in time, or whether this interface could be grown. Other faces, endings or oxygen contents can give very different values."], "caution": "Some of these results are doubtful; see the notes after them.", "substrate": {"formula": "CuGaTe2", "space_group": "I-42d", "lattice_lengths_A": [6.003, 6.003, 11.971], "face": "(103)", "cells_in_the_ending": 1, "outer_planes_before_relaxing": "Cu, Te at 0.4 Å, Cu at 0.8 Å, Te at 1.3 Å", "on_the_relaxed_bare_face": "each element's outermost atom lies at a depth of 0.0 Å for Te, 0.7 Å for Cu and 2.0 Å for Ga", "hse06_gap_eV": 1.2, "r2scan_rvv10_gap_without_spin_orbit_coupling_eV": 0.78, "spin_orbit_coupling_included": true, "bare_ionisation_energy_eV": 5.06, "bare_electron_affinity_eV": 3.86}, "film": {"formula": "WTe2", "space_group": "Pmn2_1", "lattice_lengths_A": [3.497, 6.279, 14.387], "face": "(001)", "cells_in_the_ending": 1, "outer_planes_before_relaxing": "Te, Te at 0.6 Å, W₂ at 2.1 Å", "on_the_relaxed_bare_face": "each element's outermost atom lies at a depth of 0.0 Å for Te and 2.0 Å for W", "note": "The lattice lengths are the unstrained crystal's, and the bare levels the strained film's.", "bare_work_function_eV": 4.68}, "fit": "6 cells of WTe₂(001) on 2 of CuGaTe₂(103), with [010] along [010], in 129.8 Å² and 184 atoms; the film is strained by +3.1% and −4.4% in the plane and +0.8% along its normal", "values": {"electron_barrier_eV": 0.99, "hole_barrier_eV": 0.21, "work_of_separation_J_per_m2": 0.25, "shortest_distance_across_A": 2.6, "interface_dipole_eV": -0.17}, "standard_errors": {"electron_barrier_eV": 0.2, "hole_barrier_eV": 0.2, "interface_dipole_eV": 0.2}, "definitions": {"electron_barrier_eV": "The substrate's conduction edge less the Fermi level.", "hole_barrier_eV": "The Fermi level less the substrate's valence edge.", "work_of_separation_J_per_m2": "The energy to part the interface into two relaxed slabs, with the film still strained.", "shortest_distance_across_A": "The shortest distance between an atom of the substrate and one of the film.", "interface_dipole_eV": "How far joining raises the film's levels against the substrate's, from where a common vacuum level puts them.", "standard_errors": "Rough allowances for tied endings, a field in a slab, charge in r²SCAN's bands or a semimetal's gap on the k-mesh. They aren't statistical, and leave out the method's own error."}, "search": ["the learned potential PET-MAD, with D3's dispersion, relaxed 64 placings of 2 pairs of endings, and has a work of separation of 0.31 J/m² for this one", "CuGaTe₂ ends, before relaxing and in one cell of its face, in Cu, Te at 0.4 Å, Cu at 0.8 Å, Te at 1.3 Å", "WTe₂ ends, before relaxing and in one cell of its face, in Te, Te at 0.6 Å, W₂ at 2.1 Å"], "other_endings": ["in the same DFT with CuGaTe₂ ending in Te, Ga at 0.4 Å, Te at 0.8 Å, Ga at 1.2 Å, which ranks 0.05 J/m² behind: electron barrier 0.58 eV, hole barrier 0.62 eV, dipole +0.00 eV and work of separation 0.20 J/m², with a bare ionisation energy of 5.30 eV for CuGaTe₂ and Te–Te nearest across (its joined cell's furthest atom, of Ga, moved 0.78 Å)"], "bonding": "shortest distance across 2.60 Å (Te–Cu, the film's atom first); contacts within 1.17 times their covalent radii and 0.7 Å of both atoms' shortest: Te–Cu 1.5 per nm² at 2.60–2.63 Å", "structure": {"cell_A": [[6.003, 0.0, 0.0], [0.0, 21.625, 0.0], [0.0, 0.0, 50.4]], "symbols": "Te Ga Te Ga Te Cu Te Cu Te Ga Te Ga Te Cu Te Cu Te Ga Te Ga Te Cu Te Cu Te Ga Te Ga Te Cu Te Cu Te Ga Te Ga Te Cu Te Cu Te Ga Te Ga Te Cu Te Cu Te Ga Te Ga Te Cu Te Cu Te Ga Te Ga Te Cu Te Cu Te Ga Te Ga Te Cu Te Cu Te Ga Te Ga Te Cu Te Cu Te Ga Te Ga Te Cu Te Cu Te Ga Te Ga Te Cu Te Cu Te Ga Te Ga Te Cu Te Cu Te Ga Te Ga Te Cu Te Cu Te Te W W Te Te Te Te W W Te Te Te Te W W Te Te Te Te W W Te Te Te Te W W Te Te Te Te W W Te Te Te Te W W Te Te Te Te W W Te Te Te Te W W Te Te Te Te W W Te Te Te Te W W Te Te Te Te W W Te Te", "substrate_atoms": 112, "positions_from_the_learned_potential_A": [[4.35, 6.22, 6.89], [5.51, 4.37, 8.03], [4.42, 2.01, 7.73], [2.61, 10.89, 8.95], [1.43, 8.63, 8.64], [3.09, 6.65, 9.08], [1.58, 4.57, 9.6], [3.08, 2.48, 9.91], [1.61, 0.45, 10.53], [0.02, 9.02, 10.82], [4.41, 7.0, 11.26], [0.02, 4.95, 11.69], [4.5, 2.82, 12.04], [0.0, 0.78, 12.51], [1.57, 9.52, 12.93], [3.0, 7.44, 13.34], [1.5, 5.42, 13.8], [3.0, 3.28, 14.17], [1.43, 1.21, 14.59], [0.0, 9.94, 15.0], [4.5, 7.8, 15.38], [0.0, 5.78, 15.84], [4.57, 3.71, 16.25], [0.0, 1.63, 16.67], [1.5, 10.42, 17.12], [3.0, 8.28, 17.5], [1.43, 6.21, 17.91], [3.0, 4.13, 18.33], [1.5, 1.99, 18.7], [0.0, 10.78, 19.16], [4.57, 8.71, 19.57], [0.0, 6.63, 19.99], [4.5, 4.61, 20.44], [0.0, 2.47, 20.82], [4.43, 0.39, 21.24], [3.0, 9.13, 21.65], [1.5, 6.99, 22.03], [3.0, 4.97, 22.48], [1.57, 2.89, 22.9], [3.0, 0.81, 23.31], [4.5, 9.61, 23.77], [0.0, 7.47, 24.14], [4.41, 5.41, 24.56], [5.98, 3.34, 24.95], [4.49, 1.18, 25.31], [3.07, 9.99, 25.9], [1.6, 7.88, 26.21], [3.1, 5.81, 26.73], [1.44, 3.84, 27.05], [2.95, 1.69, 27.38], [4.43, 10.42, 28.08], [5.57, 8.12, 27.83], [4.29, 6.29, 28.96], [5.45, 4.1, 28.57], [4.08, 2.26, 29.58], [5.93, 0.63, 29.76], [1.35, 17.03, 6.89], [2.5, 15.18, 8.03], [1.42, 12.82, 7.73], [5.61, 0.08, 8.95], [4.43, 19.44, 8.64], [0.09, 17.47, 9.08], [4.58, 15.39, 9.6], [0.08, 13.3, 9.91], [4.61, 11.27, 10.53], [3.02, 19.83, 10.82], [1.41, 17.81, 11.26], [3.02, 15.76, 11.69], [1.5, 13.63, 12.04], [3.0, 11.6, 12.51], [4.57, 20.33, 12.93], [6.0, 18.25, 13.34], [4.5, 16.23, 13.8], [0.0, 14.1, 14.17], [4.43, 12.02, 14.59], [3.0, 20.75, 15.0], [1.5, 18.62, 15.38], [3.0, 16.6, 15.84], [1.57, 14.52, 16.25], [3.0, 12.44, 16.67], [4.5, 21.23, 17.12], [0.0, 19.1, 17.5], [4.43, 17.02, 17.91], [6.0, 14.94, 18.33], [4.5, 12.8, 18.7], [3.0, 21.6, 19.16], [1.57, 19.52, 19.57], [3.0, 17.44, 19.99], [1.5, 15.42, 20.44], [3.0, 13.28, 20.82], [1.43, 11.2, 21.24], [0.0, 19.94, 21.65], [4.5, 17.8, 22.03], [0.0, 15.78, 22.48], [4.57, 13.7, 22.9], [0.0, 11.63, 23.31], [1.5, 20.42, 23.77], [3.0, 18.28, 24.14], [1.45, 16.2, 24.58], [3.05, 14.12, 25.02], [1.53, 11.97, 25.33], [5.98, 20.77, 25.81], [4.57, 18.67, 26.25], [0.22, 16.68, 26.78], [4.67, 14.61, 27.05], [0.15, 12.42, 27.53], [1.33, 21.25, 27.94], [2.54, 18.94, 27.87], [1.38, 17.04, 29.04], [2.72, 14.99, 28.58], [1.71, 12.9, 29.51], [3.23, 10.96, 30.31], [2.88, 15.34, 43.51], [5.86, 17.14, 42.9], [3.42, 17.14, 41.53], [1.32, 15.34, 41.3], [4.88, 15.34, 39.94], [1.85, 17.14, 39.32], [4.85, 17.14, 36.31], [1.87, 15.31, 35.69], [4.36, 15.24, 34.41], [0.46, 17.27, 34.18], [2.92, 17.16, 32.87], [5.94, 15.37, 32.26], [2.88, 11.73, 43.51], [5.86, 13.53, 42.9], [3.42, 13.53, 41.53], [1.32, 11.73, 41.3], [4.88, 11.73, 39.94], [1.85, 13.53, 39.32], [4.91, 13.51, 36.41], [1.89, 11.72, 35.78], [4.29, 11.85, 34.34], [0.46, 13.42, 34.15], [2.86, 13.6, 32.75], [5.78, 11.8, 32.07], [2.88, 8.13, 43.51], [5.86, 9.93, 42.9], [3.42, 9.93, 41.53], [1.32, 8.13, 41.3], [4.88, 8.13, 39.94], [1.85, 9.93, 39.32], [4.87, 9.93, 36.2], [1.93, 8.17, 35.58], [4.38, 8.07, 34.24], [0.45, 10.08, 34.04], [2.92, 10.01, 32.7], [0.0, 8.15, 32.13], [2.88, 4.52, 43.51], [5.86, 6.33, 42.9], [3.42, 6.32, 41.53], [1.32, 4.52, 41.3], [4.88, 4.52, 39.94], [1.85, 6.33, 39.32], [4.97, 6.41, 36.31], [1.96, 4.61, 35.78], [4.36, 4.73, 34.31], [0.54, 6.27, 34.08], [2.92, 6.33, 32.6], [5.95, 4.52, 32.08], [2.88, 0.92, 43.51], [5.86, 2.72, 42.9], [3.42, 2.72, 41.53], [1.32, 0.92, 41.3], [4.88, 0.92, 39.94], [1.85, 2.72, 39.32], [4.84, 2.75, 36.23], [1.9, 0.91, 35.66], [4.39, 0.73, 34.39], [0.51, 2.92, 34.16], [3.0, 2.73, 32.96], [0.11, 0.88, 32.37], [2.88, 18.94, 43.51], [5.86, 20.74, 42.9], [3.42, 20.74, 41.53], [1.32, 18.94, 41.3], [4.88, 18.94, 39.94], [1.85, 20.74, 39.32], [4.96, 20.73, 36.44], [1.95, 18.9, 35.89], [4.32, 19.07, 34.39], [0.56, 20.53, 34.22], [2.94, 20.71, 32.68], [5.88, 18.95, 32.14]], "relaxed_positions_A": [[4.35, 6.22, 6.89], [5.51, 4.37, 8.03], [4.42, 2.01, 7.73], [2.61, 10.89, 8.95], [1.43, 8.63, 8.64], [3.09, 6.65, 9.08], [1.58, 4.57, 9.6], [3.08, 2.48, 9.91], [1.61, 0.45, 10.53], [0.02, 9.02, 10.82], [4.41, 7.0, 11.26], [0.02, 4.95, 11.69], [4.5, 2.82, 12.04], [0.0, 0.78, 12.51], [1.57, 9.52, 12.93], [3.0, 7.44, 13.34], [1.5, 5.42, 13.8], [3.0, 3.28, 14.17], [1.43, 1.21, 14.59], [0.0, 9.94, 15.0], [4.5, 7.8, 15.38], [0.0, 5.78, 15.84], [4.57, 3.71, 16.25], [0.0, 1.63, 16.67], [1.5, 10.42, 17.12], [3.0, 8.28, 17.5], [1.43, 6.21, 17.91], [3.0, 4.13, 18.33], [1.5, 1.99, 18.7], [0.0, 10.78, 19.16], [4.57, 8.71, 19.57], [0.0, 6.63, 19.99], [4.5, 4.61, 20.44], [0.0, 2.47, 20.82], [4.43, 0.39, 21.24], [3.0, 9.13, 21.65], [1.5, 6.99, 22.03], [3.0, 4.97, 22.48], [1.57, 2.89, 22.9], [3.0, 0.81, 23.31], [4.5, 9.61, 23.77], [0.0, 7.47, 24.14], [4.4, 5.42, 24.56], [5.97, 3.36, 24.94], [4.51, 1.19, 25.29], [3.06, 10.01, 25.9], [1.59, 7.9, 26.22], [3.08, 5.82, 26.72], [1.44, 3.85, 27.04], [2.95, 1.7, 27.33], [4.42, 10.45, 28.08], [5.56, 8.13, 27.81], [4.27, 6.31, 28.95], [5.44, 4.14, 28.53], [4.09, 2.27, 29.52], [5.96, 0.67, 29.73], [1.35, 17.03, 6.89], [2.5, 15.18, 8.03], [1.42, 12.82, 7.73], [5.61, 0.08, 8.95], [4.43, 19.44, 8.64], [0.09, 17.47, 9.08], [4.58, 15.39, 9.6], [0.08, 13.3, 9.91], [4.61, 11.27, 10.53], [3.02, 19.83, 10.82], [1.41, 17.81, 11.26], [3.02, 15.76, 11.69], [1.5, 13.63, 12.04], [3.0, 11.6, 12.51], [4.57, 20.33, 12.93], [6.0, 18.25, 13.34], [4.5, 16.23, 13.8], [0.0, 14.1, 14.17], [4.43, 12.02, 14.59], [3.0, 20.75, 15.0], [1.5, 18.62, 15.38], [3.0, 16.6, 15.84], [1.57, 14.52, 16.25], [3.0, 12.44, 16.67], [4.5, 21.23, 17.12], [0.0, 19.1, 17.5], [4.43, 17.02, 17.91], [6.0, 14.94, 18.33], [4.5, 12.8, 18.7], [3.0, 21.6, 19.16], [1.57, 19.52, 19.57], [3.0, 17.44, 19.99], [1.5, 15.42, 20.44], [3.0, 13.28, 20.82], [1.43, 11.2, 21.24], [0.0, 19.94, 21.65], [4.5, 17.8, 22.03], [0.0, 15.78, 22.48], [4.57, 13.7, 22.9], [0.0, 11.63, 23.31], [1.5, 20.42, 23.77], [3.0, 18.28, 24.14], [1.45, 16.21, 24.57], [3.05, 14.13, 25.03], [1.53, 11.98, 25.33], [5.97, 20.78, 25.8], [4.57, 18.68, 26.24], [0.2, 16.68, 26.76], [4.68, 14.62, 27.07], [0.17, 12.44, 27.56], [1.33, 21.26, 27.92], [2.56, 18.94, 27.89], [1.38, 17.03, 29.02], [2.71, 14.98, 28.56], [1.7, 12.93, 29.58], [3.17, 10.94, 30.31], [2.87, 15.34, 43.61], [5.85, 17.14, 43.01], [3.42, 17.14, 41.63], [1.31, 15.34, 41.4], [4.87, 15.34, 40.04], [1.84, 17.14, 39.42], [4.87, 17.13, 36.46], [1.87, 15.32, 35.82], [4.3, 15.36, 34.48], [0.43, 17.14, 34.24], [2.86, 17.15, 32.88], [5.86, 15.36, 32.26], [2.87, 11.74, 43.61], [5.85, 13.54, 43.01], [3.42, 13.54, 41.63], [1.31, 11.74, 41.4], [4.87, 11.74, 40.04], [1.84, 13.54, 39.42], [4.84, 13.52, 36.43], [1.86, 11.72, 35.78], [4.28, 11.73, 34.45], [0.4, 13.54, 34.21], [2.83, 13.58, 32.9], [5.78, 11.77, 32.22], [2.87, 8.13, 43.61], [5.85, 9.94, 43.01], [3.42, 9.93, 41.63], [1.31, 8.13, 41.4], [4.87, 8.13, 40.04], [1.84, 9.93, 39.42], [4.86, 9.91, 36.36], [1.9, 8.16, 35.71], [4.31, 8.15, 34.34], [0.41, 9.95, 34.13], [2.83, 10.0, 32.75], [-0.09, 8.14, 32.15], [2.87, 4.53, 43.61], [5.85, 6.33, 43.01], [3.42, 6.33, 41.63], [1.31, 4.53, 41.4], [4.87, 4.53, 40.04], [1.84, 6.33, 39.42], [4.87, 6.39, 36.36], [1.9, 4.57, 35.79], [4.33, 4.55, 34.44], [0.44, 6.36, 34.15], [2.86, 6.31, 32.79], [5.92, 4.5, 32.22], [2.87, 0.92, 43.61], [5.85, 2.73, 43.01], [3.42, 2.73, 41.63], [1.31, 0.92, 41.4], [4.87, 0.92, 40.04], [1.84, 2.73, 39.42], [4.87, 2.75, 36.42], [1.92, 0.92, 35.83], [4.34, 0.89, 34.48], [0.45, 2.74, 34.23], [2.87, 2.72, 32.93], [-0.0, 0.85, 32.33], [2.87, 18.94, 43.61], [5.85, 20.75, 43.01], [3.42, 20.75, 41.63], [1.31, 18.94, 41.4], [4.87, 18.95, 40.04], [1.84, 20.75, 39.42], [4.87, 20.74, 36.47], [1.91, 18.91, 35.87], [4.33, 18.94, 34.5], [0.47, 20.69, 34.29], [2.88, 20.72, 32.88], [5.89, 18.95, 32.28]], "largest_force_eV_per_A": 0.061}, "notes_on_the_results": {"warnings": ["The Fermi level has reached r²SCAN's own valence band, whose carriers hold it back, so the barriers are less sure. The edges are read just behind the relaxed atoms.", "WTe₂ has few states at its Fermi level, which its faces, strain or doping can therefore move, and it's calculated without spin–orbit coupling."]}, "run_times": ["structure search with the learned potential PET-MAD and D3 (184 atoms): 555 s on 16 vCPUs (AMD EPYC).", "r²SCAN+rVV10 potentials and edges of a bulk crystal in our DFT code (8 atoms): 8 s on 16 vCPUs (AMD EPYC).", "HSE06 band edges of a bulk crystal in our DFT code (8 atoms): 24 s on 16 vCPUs (Intel Xeon).", "r²SCAN+rVV10 relaxation of a slab in our DFT code, 5 runs (72 to 184 atoms): 684 to 3,979 s each on 16 vCPUs (Intel Xeon).", "r²SCAN+rVV10 single point of a slab in our DFT code, 2 runs (184 atoms): 579 to 636 s each on 60 vCPUs (Intel Xeon).", "r²SCAN+rVV10 single point of a slab in our DFT code, 3 runs (72 to 112 atoms): 277 to 384 s each on 16 vCPUs (AMD EPYC, Intel Xeon)."]}